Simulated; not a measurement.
{"formula": "Cs2NaGdI6", "space_group": "Fm-3m", "property": "magnetic ground state among collinear orders", "method": {"name": "r²SCAN+rVV10", "program": "dft", "known_error": "On compounds whose moments are Gd's in our tests, it told rightly whether a magnet has a net moment or is an antiferromagnet in 74 of 88, and gave a net moment to 14 of the 68 antiferromagnets. Its competing phases and elements may have used any of our builds. Put on one zero, their energies agreed within 0.13 meV per atom in nine of ten, but about one magnetic run in fifty ended in another state."}, "notes": ["The moments are spins alone, and a site's is that within a sphere whose radius is about 0.4 of its atom's shortest bond.", "The values with spin–orbit coupling rest on a further run, with no atom moved and the spins started along c. All the others leave it out.", "The gap of a halide in r²SCAN+rVV10 is typically 25 to 35% too narrow, by our tests.", "With spin–orbit coupling a gap in r²SCAN+rVV10 is usually too narrow, so it needn't be nearer the real one than the gap without."], "caution": "Some of these results are doubtful; see the notes after them.", "structure": {"cell": {"a": 12.152}, "sites": [["Cs", "8c", 0.25, 0.25, 0.25], ["Na", "4a", 0, 0, 0], ["Gd", "4b", 0.5, 0.5, 0.5], ["I", "24e", 0.2517, 0, 0]], "relaxed_in": "r²SCAN+rVV10", "starting_structure": "a guess, made by putting other elements into another crystal's structure, and relaxing or resizing it with learned potentials"}, "values": {"magnetic_order": "ferromagnetic", "kind_of_order_is_decided_in_this_method": false, "net_moment_μB_per_formula_unit": 7.0, "magnetisation_T": 0.18, "site_moments_μB": {"Gd": 7.0}, "with_spin_orbit": {"sizes_of_spin_moments_μB": {"Gd": 6.97}, "net_spin_moment_μB_per_formula_unit": 6.98}, "without_it_on_the_same_k_points": {"sizes_of_spin_moments_μB": {"Gd": 7.0}, "net_spin_moment_μB_per_formula_unit": 7.0}, "list_of_orders": [{"order": "spins opposed in 2/3 of the Gd–Gd pairs at 8.59 Å", "energy_meV_per_magnetic_atom": -0.2}, {"order": "spins opposed in half of the Gd–Gd pairs at 8.59 Å", "energy_meV_per_magnetic_atom": -0.1}, {"order": "parallel spins", "energy_meV_per_magnetic_atom": 0}]}, "ground_state": {"method": "r²SCAN+rVV10", "program": "dft", "energy_above_hull_meV_per_atom": 11}, "notes_on_the_results": {"notes": ["By their coarse meshes of k-points, the list's energies can be several meV off.", "The magnetic order is undecided, since the lowest states are too close to rank with confidence. One of them has opposed spins and no net moment, and the values are for another. The spins lie 8.6 Å or more apart and hardly couple, so they would be paramagnetic at all but the lowest temperatures.", "No state is clearly lower than this one, of those found from three collinear starts. The list's distances and energies, per Gd, are from rougher runs with fewer k-points, on the structure relaxed from parallel spins. With the full k-points, and relaxed only where that promised a gain, the best other state lies 0.1 meV per Gd lower. That is so slight that parallel spins are shown by convention."]}}